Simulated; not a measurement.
{"property": "how strain changes a point defect's energies", "host": "germanium", "formula": "Ge", "defect": "Ga on a site of Ge paired with a vacancy of Ge", "symbol": "Ga_Ge–v_Ge", "method": "Plane-wave PAW DFT, in a supercell of 256 sites with one k-point away from Γ, Gaussian smearing of 0.01 eV and no symmetry, at 0 K and without vibrations, dispersion or spin–orbit coupling. Each charge starts from its own lowest site, structure and spin, which a search of many sites, rebonded shapes and random moves had found in r²SCAN and HSE06, without strain and with an older build. Other low shapes or spins were tried again here, and any that came lower was taken. HSE06 relaxed the atoms to 0.005 eV/Å without strain, and to 0.01 at each strain of the series. DD-r²SCAN and r²SCAN each moved the atoms again, without strain. Each method has its own lattice and elastic constants, and its cutoff's middle is 390 eV in HSE06, 450 eV in DD-r²SCAN and 450 eV in r²SCAN. DD-r²SCAN is a dielectric-dependent global hybrid on r²SCAN, whose 5.8% of exact exchange is the inverse of r²SCAN's optical permittivity. Each relaxed cell was searched for lower electronic states, with an open shell's net spin held. A strained one starts from the unstrained structure and magnetic order, so another form may come lower under strain. Dipoles come from the stress less the perfect supercell's, averaged over the defect's own symmetry. Charged formation energies have Kumagai and Oba's correction, with r²SCAN's static permittivity and its slope in the strain. Their dipoles take the band edge's own slope, in place of the program's estimated offset.", "known_error": "Against measurements, and as a share of their mean size, HSE06 missed the volumes of 12 dopants in Si, Ge, GaAs and diamond by 20% on average, the pressure shifts of 16 levels in Si, Ge, GaAs and InP by 19%, and the traceless dipoles of 6 defects in Si and diamond by 26%, with every clear sign right. Most of those levels' shifts are largely the band's own. No other host was checked, and so no oxide or nitride.", "definitions": "Strain and stress are positive in tension. The conventional cell's a lies along x and its b in the plane of x and y, and tensors are listed as xx, yy, zz, yz, xz and xy. The elastic dipole is minus the formation energy's slope in the strain, with the atoms' chemical potentials fixed. The relaxation volume is that energy's slope in the pressure, where 1 Å³ is 6.24 meV/GPa. It's the crystal's change of volume at a fixed number of sites. An atom's listed neighbours are only its nearest, and may leave out bonds that are over about a tenth longer. So these volumes and the series leave out the new site that a vacancy's atom may take elsewhere, which its formation volume and enthalpy would include. A charged defect's values depend on where its electrons go, and have the Fermi level tied to the valence band's top unless they name the conduction band. Where a strain splits either edge, dipoles and slopes take its mean, while the series takes the highest valence state and the lowest conduction one. Germanium's gap and conduction edge are taken at L, as in the real crystal, though a method can put Γ lower. Under biaxial strain the crystal is a film on the named plane with a free face, and under uniaxial stress a bar along the named direction with free sides, both by linear elasticity. Slopes are for the printed orientation under each equivalent plane or direction. The series takes at each sign the one that lowers the energy most, as if the defect could turn. Each charge is oriented and turned by itself, so the difference of two charges' printed slopes needn't be a level's.", "notes": ["In this host relaxation volumes, and the slopes that follow from them, depend on the supercell's size. In r²SCAN a larger supercell changed 9 of 13 tested states' relaxation volumes in this host by 12 to 36%.", "At the charge -1: Another spin lay close in the search, so the spin is uncertain.", "By the search it can also take the charge -3, at which it wasn't strained.", "At a biaxial strain of -2% in HSE06, the charge -2 may have changed its form, as an atom moved 0.61 Å and its energy is 16 meV lower than the stresses account for."], "host_crystal": {"space_group": "Fd-3m", "a_b_c_Å": {"HSE06": [5.686, 5.686, 5.686], "DD-r²SCAN": [5.667, 5.667, 5.667], "r²SCAN": [5.676, 5.676, 5.676]}, "volume_per_atom_Å3": {"HSE06": 22.98, "DD-r²SCAN": 22.75, "r²SCAN": 22.86}, "bulk_modulus_GPa": {"HSE06": 72, "DD-r²SCAN": 74, "r²SCAN": 72}, "elastic_constants_in_HSE06_GPa": {"C11": 128, "C12": 44, "C44": 68}, "band_gap_eV": {"HSE06": 0.74, "DD-r²SCAN": 0.67, "r²SCAN": 0.43}, "gap_under_pressure_meV_per_GPa": {"HSE06": 50.6, "DD-r²SCAN": 48.3, "r²SCAN": 46.5}, "dipole_to_add_per_unit_charge_for_the_conduction_band_in_HSE06_eV": [3.7, 3.7, 3.7, 0.0, 0.0, 0.0]}, "states": [{"charge": 0, "net_spin_μB": 1, "structure_in_HSE06": {"point_group_within_0.04_Å": "m", "in_words": "One Ga has 3 Ge at 2.43 to 2.44 Å, and lies 0.22 Å from a site of Ge, which in the perfect crystal has 4 neighbours at a mean 2.46 Å. A site of Ge, which in the perfect crystal has 4 neighbours at a mean 2.46 Å, is empty, with 3 Ge at 2.15 to 2.23 Å and 1 Ga at 2.68 Å from its middle. The host's other largest moves are Ge by 0.33 Å and Ge by 0.33 Å. The largest moments, in μB, are 0.29 on Ge.", "nearest_atoms_Å": ["Ga -0.77 0.77 0.77", "Ge -0.43 -2.10 -1.96", "Ge 1.96 -2.09 0.43", "Ge 2.06 0.53 -2.06", "Ge -2.06 2.08 -0.83", "Ge -2.06 -0.84 2.06", "Ge 0.83 2.08 2.06"]}, "Bader_charges_and_volumes_in_HSE06": "Ga +0.40 e and 22.8 Å³", "elastic_dipole_eV": {"HSE06": [-6.4, -2.6, -6.4, -1.2, -3.6, 1.2], "DD-r²SCAN": [-6.5, -3.1, -6.5, -1.2, -3.2, 1.2], "r²SCAN": [-6.7, -3.6, -6.7, -1.2, -2.9, 1.2]}, "relaxation_volume_Å3": {"HSE06": -11.3, "DD-r²SCAN": -11.6, "r²SCAN": -12.6}, "slopes_of_the_formation_energy": {"meV_per_%_of_biaxial_strain": {"(0 0 1), (1 0 0)": {"HSE06": 45, "DD-r²SCAN": 50, "r²SCAN": 56}, "(0 1 0)": {"HSE06": 109, "DD-r²SCAN": 108, "r²SCAN": 108}}, "meV_per_%_of_strain_under_uniaxial_stress": {"[1 1 0], [0 1 -1]": {"HSE06": 10, "DD-r²SCAN": 12, "r²SCAN": 15}, "[1 -1 0], [0 1 1]": {"HSE06": 34, "DD-r²SCAN": 37, "r²SCAN": 40}, "[1 0 -1]": {"HSE06": 17, "DD-r²SCAN": 20, "r²SCAN": 24}, "[1 0 1]": {"HSE06": 90, "DD-r²SCAN": 86, "r²SCAN": 82}}}}, {"charge": -1, "net_spin_μB": 2, "structure_in_HSE06": {"point_group_within_0.04_Å": "3m", "in_words": "One Ga has 3 Ge at 2.44 Å, and lies 0.17 Å from a site of Ge, which in the perfect crystal has 4 neighbours at a mean 2.46 Å. A site of Ge, which in the perfect crystal has 4 neighbours at a mean 2.46 Å, is empty, with 3 Ge at 2.14 Å and 1 Ga at 2.63 Å from its middle. The host's other largest moves are Ge by 0.32 Å, Ge by 0.32 Å and Ge by 0.32 Å. The largest moments, in μB, are 0.25 on Ge, 0.25 on Ge and 0.25 on Ge.", "nearest_atoms_Å": ["Ga -0.76 0.76 0.76", "Ge -0.48 -1.99 -1.99", "Ge 1.99 0.48 -1.99", "Ge 1.99 -1.99 0.48", "Ge -2.07 2.07 -0.83", "Ge -2.07 -0.83 2.07", "Ge 0.83 2.07 2.07"]}, "Bader_charges_and_volumes_in_HSE06": "Ga +0.41 e and 22.4 Å³", "elastic_dipole_eV": {"HSE06": [-5.2, -5.2, -5.2, -1.1, 1.1, 1.1], "DD-r²SCAN": [-5.5, -5.5, -5.5, -1.2, 1.2, 1.2], "r²SCAN": [-5.7, -5.7, -5.7, -1.2, 1.2, 1.2]}, "relaxation_volume_Å3": {"HSE06": -11.6, "DD-r²SCAN": -11.9, "r²SCAN": -12.7}, "relaxation_volume_with_the_Fermi_level_at_the_conduction_band_Å3": {"HSE06": -19.8, "DD-r²SCAN": -19.6, "r²SCAN": -20.1}, "slopes_of_the_formation_energy": {"meV_per_%_of_biaxial_strain": {"(0 0 1), (0 1 0), (1 0 0)": {"HSE06": 68, "DD-r²SCAN": 71, "r²SCAN": 74}}, "meV_per_%_of_strain_under_uniaxial_stress": {"[1 1 0], [1 0 1], [0 1 -1]": {"HSE06": 22, "DD-r²SCAN": 23, "r²SCAN": 24}, "[1 -1 0], [1 0 -1], [0 1 1]": {"HSE06": 45, "DD-r²SCAN": 47, "r²SCAN": 48}}}}, {"charge": -2, "net_spin_μB": 1, "structure_in_HSE06": {"point_group_within_0.04_Å": "m", "in_words": "One Ga has 3 Ge at 2.44 Å, and lies on a site of Ge, which in the perfect crystal has 4 neighbours at a mean 2.46 Å. A site of Ge, which in the perfect crystal has 4 neighbours at a mean 2.46 Å, is empty, with 3 Ge at 2.02 to 2.07 Å and 1 Ga at 2.60 Å from its middle. The host's other largest moves are Ge by 0.45 Å, Ge by 0.41 Å and Ge by 0.40 Å. The largest moments, in μB, are 0.17 on Ge and 0.16 on Ge.", "nearest_atoms_Å": ["Ga 0.75 0.75 0.76", "Ge -1.88 -1.88 0.48", "Ge -1.87 0.45 -2.02", "Ge 0.45 -1.88 -2.02", "Ge 2.06 -0.82 2.08", "Ge -0.82 2.07 2.08", "Ge 2.06 2.06 -0.83"]}, "Bader_charges_and_volumes_in_HSE06": "Ga +0.42 e and 21.8 Å³", "elastic_dipole_eV": {"HSE06": [-7.2, -7.2, -2.9, -3.5, -3.5, 0.2], "DD-r²SCAN": [-7.3, -7.3, -3.0, -3.5, -3.5, 0.1], "r²SCAN": [-7.2, -7.2, -3.3, -3.4, -3.4, 0.1]}, "relaxation_volume_Å3": {"HSE06": -12.7, "DD-r²SCAN": -12.7, "r²SCAN": -13.2}, "relaxation_volume_with_the_Fermi_level_at_the_conduction_band_Å3": {"HSE06": -28.9, "DD-r²SCAN": -28.2, "r²SCAN": -28.1}, "slopes_of_the_formation_energy": {"meV_per_%_of_biaxial_strain": {"(0 0 1)": {"HSE06": 123, "DD-r²SCAN": 124, "r²SCAN": 122}, "(0 1 0), (1 0 0)": {"HSE06": 51, "DD-r²SCAN": 52, "r²SCAN": 55}}, "meV_per_%_of_strain_under_uniaxial_stress": {"[1 1 0]": {"HSE06": 58, "DD-r²SCAN": 60, "r²SCAN": 59}, "[1 -1 0]": {"HSE06": 62, "DD-r²SCAN": 62, "r²SCAN": 60}, "[1 0 -1], [0 1 -1]": {"HSE06": -11, "DD-r²SCAN": -10, "r²SCAN": -8}, "[0 1 1], [1 0 1]": {"HSE06": 60, "DD-r²SCAN": 61, "r²SCAN": 62}}}}], "levels": [{"transition": "(0/-1)", "above_the_valence_band_eV": {"HSE06": 0.14, "DD-r²SCAN": 0.11, "r²SCAN": 0.04}, "growth_of_its_distance_from_the_valence_band_meV_per_GPa": {"HSE06": -2, "DD-r²SCAN": -2, "r²SCAN": -1}, "growth_of_its_distance_from_the_conduction_band_meV_per_GPa": {"HSE06": 53, "DD-r²SCAN": 50, "r²SCAN": 47}}, {"transition": "(-1/-2)", "above_the_valence_band_eV": {"HSE06": 0.44, "DD-r²SCAN": 0.4, "r²SCAN": 0.29}, "growth_of_its_distance_from_the_valence_band_meV_per_GPa": {"HSE06": -7, "DD-r²SCAN": -5, "r²SCAN": -3}, "growth_of_its_distance_from_the_conduction_band_meV_per_GPa": {"HSE06": 57, "DD-r²SCAN": 53, "r²SCAN": 50}}], "agreement_of_the_methods": "Each of the defect's volumes and slopes has 3 methods. Of the 23 that aren't close to zero, they agree on every sign, and their range is a median 8% of the largest size. They agree on the order of the charges' volumes.", "series_in_HSE06": {"hydrostatic_pressure": {"volume_change_%": [-1.5, 0.0, 1.5], "pressure_GPa": [1.13, 0.0, -1.04], "band_gap_eV": [0.796, 0.74, 0.686], "charge_0": {"change_in_formation_energy_meV": [-89, 0, 64], "mean_distance_from_Ga_to_its_3_nearest_Ge_Å": [2.429, 2.435, 2.442], "mean_distance_from_an_empty_site_of_Ge_to_its_neighbours_Å": [2.244, 2.302, 2.357]}, "charge_-1": {"change_in_formation_energy_meV": [-91, 0, 67], "mean_distance_from_Ga_to_its_3_nearest_Ge_Å": [2.433, 2.438, 2.444], "mean_distance_from_an_empty_site_of_Ge_to_its_neighbours_Å": [2.21, 2.264, 2.313]}, "charge_-2": {"change_in_formation_energy_meV": [-100, 0, 75], "mean_distance_from_Ga_to_its_3_nearest_Ge_Å": [2.437, 2.441, 2.447], "mean_distance_from_an_empty_site_of_Ge_to_its_neighbours_Å": [2.142, 2.191, 2.234]}, "(0/-1)_above_the_valence_band_eV": [0.137, 0.139, 0.142], "(-1/-2)_above_the_valence_band_eV": [0.428, 0.436, 0.444]}, "biaxial_strain_on_(0 0 1)_unless_another_is_named": {"strain_%": [-2.0, -1.0, 0.0, 1.0, 2.0], "stress_GPa": [-3.05, -1.47, 0.0, 1.36, 2.62], "volume_change_per_unit_strain": 1.3, "band_gap_eV": [0.715, 0.735, 0.74, 0.598, 0.45], "rise_of_the_valence_top_beyond_its_mean_slope_meV": [101, 48, 0, 91, 179], "what_spin–orbit_coupling_would_add_to_that_rise_meV": [1, 0, 0, -35, -54], "charge_0": {"plane": ["(0 1 0)", "(0 1 0)", null, "(0 0 1)", "(0 0 1)"], "change_in_formation_energy_meV": [-338, -138, 0, 19, 1], "mean_distance_from_Ga_to_its_3_nearest_Ge_Å": [2.424, 2.428, 2.435, 2.442, 2.449], "mean_distance_from_an_empty_site_of_Ge_to_its_neighbours_Å": [2.198, 2.252, 2.302, 2.353, 2.398]}, "charge_-1": {"change_in_formation_energy_meV": [-331, -138, 0, -42, -117], "mean_distance_from_Ga_to_its_3_nearest_Ge_Å": [2.436, 2.433, 2.438, 2.444, 2.451], "mean_distance_from_an_empty_site_of_Ge_to_its_neighbours_Å": [2.156, 2.216, 2.264, 2.307, 2.348]}, "charge_-2": {"plane": ["(0 0 1)", "(0 0 1)", null, "(0 1 0)", "(0 1 0)"], "change_in_formation_energy_meV": [-633, -254, 0, -163, -347], "mean_distance_from_Ga_to_its_3_nearest_Ge_Å": [2.494, 2.445, 2.441, 2.447, 2.454], "mean_distance_from_an_empty_site_of_Ge_to_its_neighbours_Å": [2.033, 2.131, 2.191, 2.236, 2.273]}, "(0/-1)_above_the_valence_band_eV": [0.146, 0.138, 0.139, 0.078, 0.021], "(-1/-2)_above_the_valence_band_eV": [0.134, 0.32, 0.436, 0.315, 0.206], "notes": ["At -2%, the two levels of the charge -1 are in reverse order, so it isn't stable at any Fermi level there."]}, "uniaxial_stress_along_[1 1 0]_unless_another_is_named": {"strain_%": [-1.0, 0.0, 1.0], "stress_GPa": [-1.42, 0.0, 1.35], "volume_change_per_unit_strain": 0.64, "band_gap_eV": [0.639, 0.74, 0.616], "rise_of_the_valence_top_beyond_its_mean_slope_meV": [68, 0, 44], "what_spin–orbit_coupling_would_add_to_that_rise_meV": [-27, 0, -12], "charge_0": {"direction": ["[1 0 1]", null, "[1 1 0]"], "change_in_formation_energy_meV": [-105, 0, -9], "mean_distance_from_Ga_to_its_3_nearest_Ge_Å": [2.427, 2.435, 2.443], "mean_distance_from_an_empty_site_of_Ge_to_its_neighbours_Å": [2.282, 2.302, 2.323]}, "charge_-1": {"direction": ["[1 -1 0]", null, "[1 1 0]"], "change_in_formation_energy_meV": [-126, 0, -30], "mean_distance_from_Ga_to_its_3_nearest_Ge_Å": [2.442, 2.438, 2.445], "mean_distance_from_an_empty_site_of_Ge_to_its_neighbours_Å": [2.233, 2.264, 2.281]}, "charge_-2": {"direction": ["[1 -1 0]", null, "[1 0 -1]"], "change_in_formation_energy_meV": [-210, 0, -120], "mean_distance_from_Ga_to_its_3_nearest_Ge_Å": [2.433, 2.441, 2.449], "mean_distance_from_an_empty_site_of_Ge_to_its_neighbours_Å": [2.177, 2.191, 2.21]}, "(0/-1)_above_the_valence_band_eV": [0.118, 0.139, 0.119], "(-1/-2)_above_the_valence_band_eV": [0.352, 0.436, 0.346]}}, "run_times": ["r²SCAN relaxation and search for lower states of the perfect supercell, in the DFT code (256 atoms): 252 s on 32 vCPUs (AMD EPYC).", "r²SCAN relaxation, in the DFT code, 3 runs (255 atoms): 491 to 581 s each on 32 vCPUs (AMD EPYC 9755).", "HSE06 relaxation and search for lower states of the perfect supercell, in the DFT code (256 atoms): 84 s on one H200.", "HSE06 relaxation and search for lower states, in the DFT code, 4 runs (255 atoms): 106 to 122 s each on one H100.", "HSE06 relaxations and searches for lower states under strain of the perfect supercell, in the DFT code, 7 runs (256 atoms): 146 to 286 s each on one H200.", "HSE06 relaxations and searches for lower states under strain, in the DFT code, 3 runs (255 atoms): 678 to 843 s each on one H100.", "r²SCAN relaxation, in the DFT code, 2 runs (255 atoms): 847 to 898 s each on 16 vCPUs (AMD EPYC 9755, Intel Xeon Platinum 8124M).", "HSE06 relaxation, in the DFT code, 2 runs (255 atoms): 29 to 40 s each on one H100.", "DD-r²SCAN relaxation and search for lower states of the perfect supercell, in the DFT code (256 atoms): 108 s on one H200.", "DD-r²SCAN relaxation and search for lower states, in the DFT code, 3 runs (255 atoms): 130 to 139 s each on one H100.", "r²SCAN relaxation and search for lower states, in the DFT code, 3 runs (255 atoms): 937 to 1,207 s each on 32 vCPUs (AMD EPYC 9755, Intel Xeon 6975P-C)."]}